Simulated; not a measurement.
{"series": "Wet etching by HF with HCl, with 3 further water molecules: Si(NH₂)₃ bound to N", "what_changes": "the group that leaves", "about": "These values are gathered from the members' own records, and the series may have further members that aren't given here. A pair of members is compared in the methods that have both. The methods disagree on it if two put it in opposite orders, each by more than any stated margin, and it's otherwise too close to tell if one is within that margin. Signs are counted likewise. A percentage is null where the mean size is within the margin. Agreement between methods doesn't show that they're right.", "quantities": [{"quantity": "the free-energy barrier at 25 °C, in kJ/mol, as the largest rise from the separate reactants, their complex or an intermediate", "methods_and_checks": ["Each cluster is a free molecule, whose name gives the bond that breaks after a dash, or as atoms 1 and 2 of its SMILES, and one step's rate isn't a film's etch rate. The functionals' values are def2-TZVPD single points by PySCF 2.15.1, in SMD water unless another continuum is named, on B3LYP-D4's structures, which a learned potential proposed, and with B3LYP-D4's vibrations. Any CCSD(T) is Psi4 1.11's DLPNO, with MP2's correction to the basis limit and ωB97M-V's solvation. The separate reactants are the cluster alone, and the etchant with its waters, each at 1 mol/L but for water, which is pure. Every method's barrier is along the path whose top is the lowest found by ωB97M-V, though it may start from a minimum beside that path, and every method's highest free energy is on that same path, which needn't be the lowest by the other methods. These calculations missed their check against measurements. ωB97M-V's barriers are 13 kJ/mol (17%) off on average for molecules in water, and order 49 of 53 clearly different pairs rightly, but its differences are about as far off as the measured ones are large. Against films' etch rates it's 27 kJ/mol (30%) off for Si, Ge and their compounds, and 44 (54%) too low for metals' oxides. It orders only 24 of 35 clear pairs of films rightly, and wrongly makes nitride faster than silica in dilute HF, and Ge slower than Si in H₂O₂.", "The etchant's parts start together, and the cost of bringing them together from a dilute bath is left out."]}, {"quantity": "the path's highest free energy above the separate reactants at 25 °C, in kJ/mol", "methods_and_checks": ["Each cluster is a free molecule, whose name gives the bond that breaks after a dash, or as atoms 1 and 2 of its SMILES, and one step's rate isn't a film's etch rate. The functionals' values are def2-TZVPD single points by PySCF 2.15.1, in SMD water unless another continuum is named, on B3LYP-D4's structures, which a learned potential proposed, and with B3LYP-D4's vibrations. Any CCSD(T) is Psi4 1.11's DLPNO, with MP2's correction to the basis limit and ωB97M-V's solvation. The separate reactants are the cluster alone, and the etchant with its waters, each at 1 mol/L but for water, which is pure. Every method's barrier is along the path whose top is the lowest found by ωB97M-V, though it may start from a minimum beside that path, and every method's highest free energy is on that same path, which needn't be the lowest by the other methods. These calculations missed their check against measurements. ωB97M-V's barriers are 13 kJ/mol (17%) off on average for molecules in water, and order 49 of 53 clearly different pairs rightly, but its differences are about as far off as the measured ones are large. Against films' etch rates it's 27 kJ/mol (30%) off for Si, Ge and their compounds, and 44 (54%) too low for metals' oxides. It orders only 24 of 35 clear pairs of films rightly, and wrongly makes nitride faster than silica in dilute HF, and Ge slower than Si in H₂O₂.", "The etchant's parts start together, and the cost of bringing them together from a dilute bath is left out."], "members": [{"member": "Si(NH₂)₃–NH₂", "ωB97M-V": -28.8, "PBE0-D3(BJ)": -23.7, "r²SCAN-D4": -26.6, "LC-ωPBE-D3(BJ)": -27.6, "CCSD(T)": -27.8, "ωB97M-V in C-PCM": -27.5}, {"member": "Si(NH₂)₃–NHSiH₃", "ωB97M-V": -29.2, "PBE0-D3(BJ)": -21.7, "r²SCAN-D4": -23.4, "LC-ωPBE-D3(BJ)": -29.0}, {"member": "Si(NH₂)₃–N(SiH₃)₂", "ωB97M-V": -17.2, "PBE0-D3(BJ)": -13.6, "r²SCAN-D4": -12.2, "LC-ωPBE-D3(BJ)": -19.8, "ωB97M-V in C-PCM": -21.0}]}]}